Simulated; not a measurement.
{"formula": "Ca2Mn2Ge2N", "space_group": "C2/m", "property": "plasma frequency and Fermi velocity", "method": {"name": "r²SCAN", "program": "The DFT code and BoltzTraP2 26.3.1", "known_error": "In our tests on 28 metals, its plasma frequencies missed the measured ones by 13% in the median and were mostly too high, most of all in the magnets Fe and FeSn, at 1.7 and 2.6 times the measured."}, "notes": ["BoltzTraP2 interpolated the bands from 457 irreducible k-points. The sums over the Fermi surface are at 300 K, without spin–orbit coupling. The plasma frequency is Drude's, unscreened. All electrons are taken to have one mean free path λ, which isn't calculated. Correlations that make electrons heavier are left out.", "These are the figures of the magnetic order that is given, and can change much with that order.", "The remaining notes are on the crystal's structure and ground state.", "r²SCAN can give a metal moments that are too large, or that the real one lacks, and can choose the wrong order."], "values": {"plasma_frequency_eV": 2.2, "rms_fermi_velocity_1e5_m_per_s": 3.7, "resistivity_times_mean_free_path_1e-16_ohm_m2": 39.6, "lowest_plasma_frequency_eV": 1.34, "highest_plasma_frequency_eV": 3.29, "resistivity_times_mean_free_path_along_best_axis_1e-16_ohm_m2": 19.9, "resistivity_times_mean_free_path_along_worst_axis_1e-16_ohm_m2": 84.6}, "structure": {"cell": {"a": 11.186, "b": 3.876, "c": 7.301, "beta": 128.36}, "sites": [["Ca", "4i", 0.434, 0, 0.7185], ["Mn", "4i", 0.1957, 0, 0.0789], ["Ge", "4i", 0.1413, 0, 0.673], ["N", "2a", 0, 0, 0]], "relaxed_in": "r²SCAN", "starting_structure": "a guess, made by putting other elements into another crystal's structure, and relaxing or resizing it with learned potentials"}, "ground_state": {"method": "r²SCAN", "program": "dft", "energy_above_hull_meV_per_atom": 0, "magnetic_order": "antiferromagnetic"}, "notes_on_the_results": {"notes": ["The plasma frequency is 3.29 eV along b, 1.39 at 11° from a and 1.34 at 11° from the normal to the ab plane, with a root mean square of 2.20. On their own k-mesh, these sums have 0.24 states per eV and atom at the Fermi level.", "The resistivity times λ is 19.9 × 10⁻¹⁶ Ω m² along b, 72.9 at 13° from a and 84.6 at 13° from the normal to the ab plane, with a harmonic mean of 39.6."]}, "run_times": {"this_property": ["r²SCAN single point with band energies, 3 runs (7 atoms, 756 k-points, spin-polarised): from 28 s (bands at 180 k-points) to 42 s (bands at 320 k-points) on 16 vCPUs (AMD EPYC), summing to 1.8 min.", "BoltzTraP2, band interpolation and Boltzmann transport, 2 runs (7 atoms, 4 bands): 3 s (180 irreducible k-points) and 4 s (457 irreducible k-points) on 4 vCPUs (AMD EPYC).", "Together these used 30 vCPU-minutes."]}}